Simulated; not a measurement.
{"material": "Pm-3m NdZn(100) on P2₁ HfZrO₄(001) [ferroelectric hafnia (100)]", "family": "metals on semiconductors and insulators", "design": {"substrate": "HfZrO4 P2_1", "film": "NdZn", "fit": 1}, "method": "One abrupt interface between two stoichiometric slabs in vacuum, at 0 K, with the film strained to the substrate. Indices are on the axes of each space group's standard setting. Each crystal was relaxed beforehand in r²SCAN+rVV10 in VASP. The learned potential PET-MAD ranked its faces and endings, and with D3 chose the arrangement, and but for magnetic metals and some other magnets set the film's thinning and inner displacements and each slab's far face, which DFT holds as they are. r²SCAN+rVV10 in our DFT code (PAW, 480 eV, dipole correction) relaxed up to 6 Å on each side of the interface, and the same atoms of each slab alone, for up to three pairs of endings. The values are those of the pair with the highest work of separation less the cost of its two cuts, which is the potential's less what the bare slabs gain in DFT. Band edges are those of the unstrained bulk crystals in HSE06, plus any spin–orbit shift from r²SCAN in VASP, lined up by the atoms' potentials in each slab's middle, and followed to the interface along any field there.", "check_against_measurements": {"summary": "The barriers were compared with published measurements on 249 pairs, whatever face was measured and with a pair's two barriers related by its measured gap, and were 0.45 eV off for electrons and 0.53 for holes (root mean square), with the largest misses on wide gaps. Their differences between two substrates under one metal beat predicting none, though for electrons only narrowly without the gaps of over 5 eV, but those between two metals on one substrate didn't: they were 0.44 eV off against 0.38, though 70% of those measured at 0.2 eV or more had the right sign. The works were compared with those of 62 pairs, mostly from liquid drops on ceramics or glass and then raised by 28% (the median by which the solid metals' calculated surface energies exceed their liquids' measured surface tensions), and were 0.76 J/m² too high on average, most of all on nitrides, SiC and diamond, and their differences were worse than predicting none (1.04 against 0.54 J/m²). The dipole is unchecked. Where two metals' barriers were calculated to differ by 0.65 eV or more, the measured difference was typically a third of that, so a ranking of metals is the calculation's, and may not hold in real contacts. The 25 electron barriers that were calculated at 0.6 eV or less, with 1.5 eV or more for holes, were 0.5 eV too low on average. About a fifth of the library was added after this comparison: most of its magnets, ordered alloys and semimetals, every crystal of over 24 atoms, and those with Pr, Nd or a noble gas. Eleven electron barriers with those metals, seven of them Cr's, were then 0.77 eV off, or 0.43 without Cr on BN, which was 2.2 eV too low. Three more were stopped unfinished.", "properties": {"electron barrier": {"bar": "missed, with an error in a change of substrate of 0.63 eV, against a bar of 0.40 and 1.31 for predicting no change", "least_change_taken_as_resolved": "0.65 eV"}, "hole barrier": {"bar": "missed, with an error in a change of substrate of 0.80 eV, against a bar of 0.40 and 1.71 for predicting no change", "least_change_taken_as_resolved": "0.8 eV"}}, "failed": {"a barrier's change between two metals on one substrate": "an error of 0.44 eV, against a bar of 0.40 and 0.38 for predicting no change", "work of separation": "an error in a change of 1.04 J/m², against a bar of 0.45 and 0.54 for predicting no change"}}, "known_limit": "Against measurements of liquid metals on crystals with a gap, this method's works of separation did worse than predicting no change. They are those of ideal, clean faces, and can be many times the measured ones, above all on diamond, SiC and nitrides.", "warnings": ["Under this face, HfZrO₄'s ordered cell has planes with unlike shares of Hf and Zr, where a random alloy's are alike. So its bare levels and the values belong to this ordering and ending, and needn't be the alloy's.", "The 4f electrons of Nd are held in the core, as for a trivalent atom, by pslibrary's PAW files with an added f projector that was set by agreement with VASP.", "HfZrO₄ is a small ordered cell, which stands for a crystal whose mixed atoms are usually disordered. Its gap and band edges may differ from a random one's by a few tenths of an eV.", "Nothing tests how far the two crystals would react in time, or whether this interface could be grown. Other faces, endings or oxygen contents can give very different values."], "caution": "Some of these results are doubtful; see the notes after them.", "substrate": {"formula": "HfZrO4", "space_group": "P2_1", "lattice_lengths_A": [5.039, 5.06, 5.247], "face": "(001)", "cells_in_the_ending": 1, "outer_planes_before_relaxing": "O, O at 0.5 Å, Zr at 1.1 Å, Zr at 1.4 Å (the cut goes through a plane of O₂, and leaves it partly filled, with O)", "on_the_relaxed_bare_face": "each element's outermost atom lies at a depth of 0.0 Å for O, 1.0 Å for Zr and 3.5 Å for Hf", "hse06_gap_eV": 5.72, "r2scan_rvv10_gap_without_spin_orbit_coupling_eV": 4.6, "spin_orbit_coupling_included": true, "bare_ionisation_energy_eV": 8.58, "bare_electron_affinity_eV": 2.86}, "film": {"formula": "NdZn", "space_group": "Pm-3m", "lattice_lengths_A": [3.652, 3.652, 3.652], "face": "(100)", "cells_in_the_ending": 1, "outer_planes_before_relaxing": "Nd, Zn at 1.8 Å", "on_the_relaxed_bare_face": "each element's outermost atom lies at a depth of 0.0 Å for Nd and 1.7 Å for Zn", "note": "The lattice lengths are the unstrained crystal's, and the bare levels the strained film's.", "bare_work_function_eV": 3.18}, "fit": "2 cells of NdZn(100) on 1 of HfZrO₄(001), with [01-1] along [100], in 25.5 Å² and 64 atoms; the film is strained by −2.0% and −2.4% in the plane and +3.5% along its normal", "values": {"electron_barrier_eV": 1.29, "hole_barrier_eV": 4.43, "work_of_separation_J_per_m2": 2.51, "shortest_distance_across_A": 2.36, "interface_dipole_eV": -0.97}, "standard_errors": {"work_of_separation_J_per_m2": 0.02, "electron_barrier_eV": 0.08, "hole_barrier_eV": 0.08, "shortest_distance_across_A": 0.01}, "definitions": {"electron_barrier_eV": "The substrate's conduction edge less the Fermi level.", "hole_barrier_eV": "The Fermi level less the substrate's valence edge.", "work_of_separation_J_per_m2": "The energy to part the interface into two relaxed slabs, with the film still strained.", "shortest_distance_across_A": "The shortest distance between an atom of the substrate and one of the film.", "interface_dipole_eV": "How far joining raises the film's levels against the substrate's, from where a common vacuum level puts them.", "standard_errors": "Rough allowances for tied endings, a field in a slab, charge in r²SCAN's bands or a semimetal's gap on the k-mesh. They aren't statistical, and leave out the method's own error."}, "search": ["the learned potential PET-MAD, with D3's dispersion, relaxed 32 placings of 4 pairs of endings, and has a work of separation of 2.67 J/m² for this one", "HfZrO₄ ends, before relaxing and in one cell of its face, in O, O at 0.5 Å, Zr at 1.1 Å, Zr at 1.4 Å (the cut goes through a plane of O₂, and leaves it partly filled, with O)", "NdZn ends, before relaxing and in one cell of its face, in Nd, Zn at 1.8 Å", "HfZrO₄'s indices are on its ordered cell's axes, and its (001) is the (100) face of its parent ferroelectric hafnia", "the potential has no spin, and was given La in place of Nd"], "other_endings": ["in the same DFT with HfZrO₄ ending in O, O at 0.5 Å, Hf at 1.0 Å, Hf at 1.4 Å (the cut goes through a plane of O₂, and leaves it partly filled, with O), which ranks 0.05 J/m² behind: electron barrier 1.13 eV, hole barrier 4.59 eV, dipole −0.97 eV and work of separation 2.47 J/m², with a bare ionisation energy of 8.74 eV for HfZrO₄ and Nd–O nearest across (its joined cell's furthest atom, of O, moved 0.43 Å)", "another pair of endings ties with the first, in this ranking or in the potential's alone, so its values could have come first"], "bonding": "shortest distance across 2.36 Å (Nd–O, the film's atom first); contacts within 1.17 times their covalent radii and 0.7 Å of both atoms' shortest: Nd–O 15.7 per nm² at 2.36–2.55 Å", "structure": {"cell_A": [[5.039, 0.0, 0.0], [0.0, 5.06, 0.0], [0.0, 0.0, 50.4]], "symbols": "O O Hf Hf O O O O Zr Zr O O O O Hf Hf O O O O Zr Zr O O O O Hf Hf O O O O Zr Zr O O O O Hf Hf O O O O Zr Zr O O Zn Nd Zn Nd Zn Nd Zn Nd Zn Nd Zn Nd Zn Nd Zn Nd", "substrate_atoms": 48, "positions_from_the_learned_potential_A": [[0.01, 1.22, 7.29], [2.49, 3.9, 7.48], [1.21, 2.5, 8.22], [3.81, 0.03, 8.4], [2.71, 1.57, 9.09], [0.1, 3.77, 9.33], [0.1, 1.25, 9.87], [2.78, 4.21, 10.21], [3.83, 2.51, 10.83], [1.19, 0.0, 11.12], [2.17, 1.77, 11.71], [4.86, 3.79, 12.14], [4.84, 1.26, 12.45], [2.17, 4.34, 12.93], [1.16, 2.52, 13.45], [3.87, 5.05, 13.78], [2.86, 1.8, 14.31], [0.2, 3.78, 14.83], [0.19, 1.25, 15.0], [2.89, 4.36, 15.54], [3.86, 2.51, 16.07], [1.18, 5.04, 16.4], [2.14, 1.83, 16.94], [4.84, 3.78, 17.48], [4.83, 1.25, 17.65], [2.17, 4.34, 18.17], [1.16, 2.52, 18.7], [3.87, 5.05, 19.03], [2.86, 1.8, 19.55], [0.2, 3.78, 20.08], [0.19, 1.25, 20.25], [2.9, 4.36, 20.79], [3.86, 2.51, 21.32], [1.18, 5.04, 21.65], [2.14, 1.83, 22.18], [4.87, 3.79, 22.72], [4.82, 1.26, 22.94], [2.22, 4.3, 23.45], [1.18, 2.53, 23.93], [3.87, 5.05, 24.27], [2.76, 1.7, 24.95], [0.2, 3.82, 25.27], [0.17, 1.3, 25.54], [2.91, 4.26, 26.16], [3.92, 2.55, 26.63], [1.23, 0.08, 26.77], [2.52, 1.49, 27.72], [0.1, 3.81, 27.86], [1.28, 0.05, 43.11], [1.28, 2.58, 41.29], [1.28, 0.06, 39.34], [1.28, 2.59, 37.37], [1.28, 0.06, 35.48], [1.27, 2.57, 33.52], [1.27, 0.02, 31.48], [1.24, 2.51, 29.52], [3.8, 2.58, 43.11], [3.8, 0.05, 41.29], [3.8, 2.59, 39.34], [3.8, 0.06, 37.37], [3.8, 2.59, 35.48], [3.79, 0.07, 33.48], [3.81, 2.61, 31.49], [3.85, 0.14, 29.43]], "relaxed_positions_A": [[0.01, 1.22, 7.29], [2.49, 3.9, 7.48], [1.21, 2.5, 8.22], [3.81, 0.03, 8.4], [2.71, 1.57, 9.09], [0.1, 3.77, 9.33], [0.1, 1.25, 9.87], [2.78, 4.21, 10.21], [3.83, 2.51, 10.83], [1.19, 0.0, 11.12], [2.17, 1.77, 11.71], [4.86, 3.79, 12.14], [4.84, 1.26, 12.45], [2.17, 4.34, 12.93], [1.16, 2.52, 13.45], [3.87, 5.05, 13.78], [2.86, 1.8, 14.31], [0.2, 3.78, 14.83], [0.19, 1.25, 15.0], [2.89, 4.36, 15.54], [3.86, 2.51, 16.07], [1.18, 5.04, 16.4], [2.14, 1.83, 16.94], [4.84, 3.78, 17.48], [4.83, 1.25, 17.65], [2.17, 4.34, 18.17], [1.16, 2.52, 18.7], [3.87, 5.05, 19.03], [2.86, 1.8, 19.55], [0.2, 3.78, 20.08], [0.19, 1.25, 20.25], [2.9, 4.36, 20.79], [3.86, 2.51, 21.32], [1.18, 5.04, 21.65], [2.14, 1.83, 22.18], [4.86, 3.78, 22.69], [4.83, 1.25, 22.92], [2.2, 4.32, 23.43], [1.17, 2.53, 23.94], [3.86, 5.06, 24.31], [2.8, 1.76, 24.88], [0.2, 3.82, 25.25], [0.19, 1.3, 25.52], [2.93, 4.34, 26.17], [3.94, 2.54, 26.62], [1.19, 0.1, 26.84], [2.48, 1.57, 27.69], [0.02, 3.82, 27.86], [1.26, 0.06, 42.7], [1.25, 2.59, 40.88], [1.25, 0.07, 38.93], [1.25, 2.6, 36.96], [1.25, 0.07, 35.07], [1.24, 2.59, 33.28], [1.22, 0.04, 31.35], [1.2, 2.54, 29.46], [3.78, 2.59, 42.7], [3.77, 0.06, 40.88], [3.77, 2.6, 38.93], [3.77, 0.07, 36.96], [3.77, 2.6, 35.07], [3.77, 0.08, 33.23], [3.78, 2.63, 31.38], [3.81, 0.17, 29.36]], "largest_force_eV_per_A": 0.039}, "notes_on_the_results": {"warnings": ["HfZrO₄'s bare levels, and so the dipole, are those of its partly filled plane, and may be far from a real surface's. So may the line-up, where the crystals hardly bond."]}, "run_times": ["structure search with the learned potential PET-MAD and D3 (64 atoms): 111 s on 16 vCPUs (Intel Xeon).", "r²SCAN+rVV10 potentials and edges of a bulk crystal in our DFT code (12 atoms): 9 s on 16 vCPUs (AMD EPYC).", "HSE06 band edges of a bulk crystal in our DFT code (12 atoms): 15 s on 16 vCPUs (Intel Xeon).", "r²SCAN+rVV10 relaxation of a slab in our DFT code, 4 runs (48 to 64 atoms): 59 to 278 s each on 16 vCPUs (Intel Xeon).", "r²SCAN+rVV10 single point of a slab in our DFT code, 4 runs (48 to 64 atoms): 66 to 164 s each on 16 vCPUs (Intel Xeon).", "r²SCAN+rVV10 relaxation of a slab in our DFT code (16 atoms): 130 s on 16 vCPUs (Intel Xeon).", "r²SCAN+rVV10 single point of a slab in our DFT code (16 atoms): 75 s on 16 vCPUs (Intel Xeon)."]}